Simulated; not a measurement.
{"material": "I4/mmm SnF₄(001) on Pnma PbBi₂S₄(001)", "family": "junctions of semiconductors and insulators", "design": {"substrate": "PbBi2S4", "film": "SnF4", "fit": 1}, "method": "One abrupt interface between two stoichiometric slabs in vacuum, at 0 K, with the film strained to the substrate. Indices are on the axes of each space group's standard setting. Each crystal was relaxed beforehand in r²SCAN+rVV10 in VASP. The learned potential PET-MAD ranked its faces and endings, and with D3 chose the arrangement, and but for magnetic metals and some other magnets set the film's thinning and inner displacements and each slab's far face, which DFT holds as they are. r²SCAN+rVV10 in our DFT code (PAW, 480 eV, dipole correction) relaxed up to 6 Å on each side of the interface, and the same atoms of each slab alone, for up to three pairs of endings. The values are those of the pair with the highest work of separation less the cost of its two cuts, which is the potential's less what the bare slabs gain in DFT. Band edges are those of the unstrained bulk crystals in HSE06, plus any spin–orbit shift, lined up by the atoms' potentials in each slab's middle, and followed to the interface along any field there. The spin–orbit shifts of PbBi₂S₄ are HSE06's own, on that build. They're how far the whole zone's edges move, against the mean potential, when the coupling is turned on. The spin–orbit shifts of SnF₄ are from r²SCAN in VASP.", "check_against_measurements": {"summary": "The valence offsets were compared with published measurements on 103 pairs, whatever face was measured, and the conduction offsets on 40, many of them derived from measured gaps. They were 0.91 and 0.93 eV off (root mean square). Half of the valence offsets were within 0.38 eV, but 19 missed by over 1 eV, and the worst by 3.9 eV. Sorted afterwards, those with a face that is said to be made neutral by a partly filled plane, or with a warning of a field, did no better than predicting no change, and those with a gap of over 6 eV were about 1.2 eV off. The work and the dipole are unchecked. About a fifth of the library was added after this comparison: most of its magnets, ordered alloys and semimetals, every crystal of over 24 atoms, and those with Pr, Nd or a noble gas.", "properties": {"valence offset": {"bar": "missed, with a mean error in a change of 0.92 eV, against a bar of 0.35 and 1.76 for predicting no change", "least_change_taken_as_resolved": "0.95 eV"}, "conduction offset": {"bar": "missed, with a mean error in a change of 0.70 eV, against a bar of 0.35 and 1.42 for predicting no change", "least_change_taken_as_resolved": "0.95 eV"}}}, "known_limit": "Our DFT code often warns that a k-mesh, which is shifted off Γ, lacks the crystal's symmetry. For 107 bulk crystals with that warning, the HSE06 gaps were within 0.1 eV of VASP's. Its effect on the slabs is untested.", "warnings": ["Only those faces of PbBi₂S₄ that have small cells were tried, so it may have one of lower energy.", "Nothing tests how far the two crystals would react in time, or whether this interface could be grown. Other faces, endings or oxygen contents can give very different values."], "caution": "Some of these results are doubtful; see the notes after them.", "substrate": {"formula": "PbBi2S4", "space_group": "Pnma", "lattice_lengths_A": [11.753, 4.082, 14.526], "face": "(001)", "cells_in_the_ending": 1, "outer_planes_before_relaxing": "S₂, Pb at 0.9 Å, Bi₂S at 1.7 Å, S at 2.9 Å", "on_the_relaxed_bare_face": "each element's outermost atom lies at a depth of 0.0 Å for S, 1.2 Å for Pb and 1.4 Å for Bi", "hse06_gap_eV": 1.12, "r2scan_rvv10_gap_without_spin_orbit_coupling_eV": 1.34, "spin_orbit_coupling_included": true, "bare_ionisation_energy_eV": 6.29, "bare_electron_affinity_eV": 5.16}, "film": {"formula": "SnF4", "space_group": "I4/mmm", "lattice_lengths_A": [4.065, 4.065, 7.606], "face": "(001)", "cells_in_the_ending": 1, "outer_planes_before_relaxing": "F, SnF₂ at 1.9 Å", "on_the_relaxed_bare_face": "each element's outermost atom lies at a depth of 0.0 Å for F and 1.9 Å for Sn", "note": "The lattice lengths are the unstrained crystal's, and the bare levels the strained film's.", "hse06_gap_eV": 5.54, "r2scan_rvv10_gap_without_spin_orbit_coupling_eV": 4.07, "spin_orbit_coupling_included": true, "bare_ionisation_energy_eV": 12.58, "bare_electron_affinity_eV": 7.04}, "fit": "3 cells of SnF₄(001) on 1 of PbBi₂S₄(001), with [100] along [010], in 48.0 Å² and 131 atoms; the film is strained by +0.4% and −3.6% in the plane and +0.6% along its normal", "values": {"valence_offset_eV": -5.19, "conduction_offset_eV": -0.76, "work_of_separation_J_per_m2": 0.23, "shortest_distance_across_A": 2.89, "interface_dipole_eV": 1.11, "alignment": "staggered (type II), with the lower conduction edge in SnF₄ and the higher valence edge in PbBi₂S₄"}, "standard_errors": {"valence_offset_eV": 0.2, "conduction_offset_eV": 0.2, "interface_dipole_eV": 0.2}, "definitions": {"valence_offset_eV": "The film's valence edge less the substrate's.", "conduction_offset_eV": "The film's conduction edge less the substrate's.", "work_of_separation_J_per_m2": "The energy to part the interface into two relaxed slabs, with the film still strained.", "shortest_distance_across_A": "The shortest distance between an atom of the substrate and one of the film.", "interface_dipole_eV": "How far joining raises the film's levels against the substrate's, from where a common vacuum level puts them.", "standard_errors": "Rough allowances for tied endings, a field in a slab, charge in r²SCAN's bands or a semimetal's gap on the k-mesh. They aren't statistical, and leave out the method's own error."}, "search": ["the learned potential PET-MAD, with D3's dispersion, relaxed 32 placings, and has a work of separation of 0.45 J/m² for this one", "PbBi₂S₄ ends, before relaxing and in one cell of its face, in S₂, Pb at 0.9 Å, Bi₂S at 1.7 Å, S at 2.9 Å", "SnF₄ ends, before relaxing and in one cell of its face, in F, SnF₂ at 1.9 Å"], "other_endings": [], "bonding": "shortest distance across 2.89 Å (F–Pb, the film's atom first); contacts within 1.17 times their covalent radii and 0.7 Å of both atoms' shortest: none", "structure": {"cell_A": [[4.082, 0.0, 0.0], [0.0, 11.753, 0.0], [0.0, 0.0, 61.44]], "symbols": "S S Pb Bi Bi S S S S Bi Bi Pb S S S S Pb Bi Bi S S S S Bi Bi Pb S S S S Pb Bi Bi S S S S Bi Bi Pb S S S S Pb Bi Bi S S S S Bi Bi Pb S S F Sn F F F F Sn F F F F Sn F F F F Sn F F F F Sn F F F F Sn F F F F Sn F F F F Sn F F F F Sn F F F F Sn F F F F Sn F F F F Sn F F F F Sn F F F F Sn F F F F Sn F F F", "substrate_atoms": 56, "positions_from_the_learned_potential_A": [[1.02, 11.45, 6.53], [3.06, 3.12, 6.78], [1.02, 8.9, 7.73], [3.06, 0.8, 7.93], [1.03, 4.33, 8.29], [3.06, 6.43, 8.24], [3.06, 9.72, 9.49], [1.02, 1.96, 9.86], [1.02, 5.21, 11.0], [3.06, 6.98, 10.9], [1.02, 10.94, 11.32], [3.06, 2.91, 11.87], [1.02, 8.67, 12.56], [3.06, 0.21, 12.75], [3.06, 6.08, 13.82], [1.02, 2.8, 14.01], [3.06, 8.79, 14.7], [1.02, 5.08, 15.34], [3.06, 1.2, 15.5], [1.02, 11.13, 15.59], [1.02, 7.81, 16.74], [3.06, 3.94, 17.1], [3.06, 0.63, 18.24], [1.02, 10.55, 18.33], [3.06, 6.67, 18.5], [1.02, 2.96, 19.13], [3.06, 8.95, 19.82], [1.02, 5.67, 20.01], [1.02, 11.55, 21.08], [3.06, 3.08, 21.27], [1.02, 8.84, 21.97], [3.06, 0.79, 22.6], [1.02, 4.68, 22.76], [3.06, 6.5, 22.85], [3.06, 9.82, 24.0], [1.02, 1.93, 24.36], [1.02, 5.25, 25.51], [3.06, 7.08, 25.6], [1.02, 10.96, 25.76], [3.06, 2.91, 26.39], [1.02, 8.67, 27.09], [3.06, 0.21, 27.28], [3.06, 6.08, 28.34], [1.02, 2.8, 28.54], [3.06, 8.79, 29.23], [1.02, 5.2, 29.84], [3.06, 1.34, 30.21], [1.02, 11.32, 30.63], [1.02, 7.65, 30.95], [3.06, 4.35, 31.74], [3.06, 1.39, 32.93], [1.03, 11.21, 33.31], [3.06, 6.93, 32.97], [1.02, 3.59, 33.65], [3.08, 9.58, 32.78], [1.02, 6.2, 34.57], [3.01, 0.07, 54.91], [3.02, 0.06, 53.03], [3.03, 9.86, 53.04], [0.98, 0.06, 53.06], [3.02, 7.9, 51.14], [0.98, 9.86, 51.01], [0.99, 9.86, 49.11], [0.99, 0.06, 49.11], [3.03, 9.86, 49.11], [0.99, 9.86, 47.21], [3.03, 0.06, 47.19], [3.03, 0.06, 45.29], [3.03, 9.86, 45.29], [0.99, 0.06, 45.29], [3.03, 7.9, 43.38], [0.98, 9.86, 43.37], [0.99, 9.86, 41.46], [0.99, 0.06, 41.46], [3.03, 9.86, 41.46], [1.0, 9.85, 39.55], [3.03, 0.17, 39.62], [3.03, 0.04, 37.75], [3.03, 9.85, 37.89], [0.99, 0.09, 37.56], [3.04, 8.33, 35.77], [3.01, 7.9, 54.91], [3.02, 7.9, 53.03], [3.03, 5.94, 53.04], [0.98, 7.89, 53.06], [3.02, 3.98, 51.14], [0.98, 5.94, 51.01], [0.99, 5.94, 49.11], [0.99, 7.9, 49.11], [3.03, 5.94, 49.11], [0.99, 5.94, 47.21], [3.03, 7.9, 47.19], [3.03, 7.9, 45.29], [3.03, 5.94, 45.29], [0.99, 7.9, 45.29], [3.03, 3.98, 43.38], [0.98, 5.94, 43.37], [0.99, 5.94, 41.46], [0.99, 7.9, 41.46], [3.03, 5.94, 41.46], [0.99, 5.89, 39.53], [3.03, 7.72, 39.49], [3.05, 7.9, 37.62], [3.04, 5.94, 37.22], [1.0, 7.87, 37.52], [3.05, 3.78, 35.64], [3.01, 3.98, 54.91], [3.02, 3.98, 53.03], [3.03, 2.02, 53.04], [0.98, 3.98, 53.06], [3.02, 0.07, 51.14], [0.98, 2.02, 51.01], [0.99, 2.02, 49.11], [0.99, 3.98, 49.11], [3.03, 2.02, 49.11], [0.99, 2.02, 47.21], [3.03, 3.98, 47.19], [3.03, 3.98, 45.29], [3.03, 2.02, 45.29], [0.99, 3.98, 45.29], [3.03, 0.06, 43.38], [0.98, 2.02, 43.37], [0.99, 2.02, 41.46], [0.99, 3.98, 41.46], [3.03, 2.02, 41.46], [0.98, 2.07, 39.53], [3.04, 4.03, 39.46], [3.05, 3.99, 37.58], [3.03, 2.0, 37.45], [1.01, 3.97, 37.4], [3.02, 11.63, 35.84]], "relaxed_positions_A": [[1.02, 11.45, 6.53], [3.06, 3.12, 6.78], [1.02, 8.9, 7.73], [3.06, 0.8, 7.93], [1.03, 4.33, 8.29], [3.06, 6.43, 8.24], [3.06, 9.72, 9.49], [1.02, 1.96, 9.86], [1.02, 5.21, 11.0], [3.06, 6.98, 10.9], [1.02, 10.94, 11.32], [3.06, 2.91, 11.87], [1.02, 8.67, 12.56], [3.06, 0.21, 12.75], [3.06, 6.08, 13.82], [1.02, 2.8, 14.01], [3.06, 8.79, 14.7], [1.02, 5.08, 15.34], [3.06, 1.2, 15.5], [1.02, 11.13, 15.59], [1.02, 7.81, 16.74], [3.06, 3.94, 17.1], [3.06, 0.63, 18.24], [1.02, 10.55, 18.33], [3.06, 6.67, 18.5], [1.02, 2.96, 19.13], [3.06, 8.95, 19.82], [1.02, 5.67, 20.01], [1.02, 11.55, 21.08], [3.06, 3.08, 21.27], [1.02, 8.84, 21.97], [3.06, 0.79, 22.6], [1.02, 4.68, 22.76], [3.06, 6.5, 22.85], [3.06, 9.82, 24.0], [1.02, 1.93, 24.36], [1.02, 5.25, 25.51], [3.06, 7.08, 25.6], [1.02, 10.96, 25.76], [3.06, 2.91, 26.39], [1.02, 8.67, 27.09], [3.06, 0.21, 27.28], [3.06, 6.08, 28.34], [1.02, 2.8, 28.54], [3.06, 8.79, 29.23], [1.02, 5.25, 29.85], [3.06, 1.29, 30.0], [1.02, 11.23, 30.45], [1.02, 7.67, 31.01], [3.06, 4.4, 31.76], [3.06, 1.43, 32.77], [1.02, 11.26, 33.11], [3.06, 6.94, 33.01], [1.02, 3.55, 33.6], [3.06, 9.6, 33.09], [1.01, 6.15, 34.6], [3.02, 0.06, 54.9], [3.03, 0.06, 53.02], [3.04, 9.85, 53.03], [0.99, 0.05, 53.05], [3.03, 7.9, 51.13], [0.99, 9.85, 51.0], [1.0, 9.85, 49.1], [1.0, 0.06, 49.1], [3.04, 9.85, 49.1], [1.0, 9.85, 47.2], [3.04, 0.06, 47.18], [3.04, 0.06, 45.28], [3.04, 9.85, 45.28], [1.0, 0.06, 45.28], [3.04, 7.89, 43.37], [0.99, 9.85, 43.36], [1.0, 9.85, 41.45], [1.0, 0.06, 41.45], [3.04, 9.85, 41.45], [0.99, 9.85, 39.56], [3.03, 0.15, 39.6], [3.03, 0.04, 37.71], [3.03, 9.85, 37.89], [0.99, 0.07, 37.58], [3.05, 8.32, 35.78], [3.02, 7.9, 54.9], [3.03, 7.89, 53.02], [3.04, 5.93, 53.03], [0.99, 7.89, 53.05], [3.03, 3.98, 51.13], [0.99, 5.93, 51.0], [1.0, 5.93, 49.1], [1.0, 7.89, 49.1], [3.04, 5.93, 49.1], [1.0, 5.93, 47.2], [3.04, 7.89, 47.18], [3.04, 7.89, 45.28], [3.04, 5.93, 45.28], [1.0, 7.89, 45.28], [3.04, 3.98, 43.37], [0.99, 5.93, 43.36], [1.0, 5.93, 41.45], [1.0, 7.89, 41.45], [3.04, 5.93, 41.45], [1.0, 5.89, 39.55], [3.04, 7.72, 39.5], [3.04, 7.89, 37.61], [3.05, 5.93, 37.24], [1.0, 7.88, 37.58], [3.05, 3.73, 35.64], [3.02, 3.98, 54.9], [3.03, 3.97, 53.02], [3.04, 2.02, 53.03], [0.99, 3.97, 53.05], [3.03, 0.06, 51.13], [0.99, 2.02, 51.0], [1.0, 2.02, 49.1], [1.0, 3.98, 49.1], [3.04, 2.02, 49.1], [1.0, 2.02, 47.2], [3.04, 3.97, 47.18], [3.04, 3.98, 45.28], [3.04, 2.02, 45.28], [1.0, 3.97, 45.28], [3.04, 0.06, 43.37], [0.99, 2.02, 43.36], [1.0, 2.02, 41.45], [1.0, 3.98, 41.45], [3.04, 2.02, 41.45], [1.0, 2.05, 39.55], [3.04, 4.04, 39.45], [3.05, 3.99, 37.56], [3.04, 2.01, 37.56], [1.01, 3.96, 37.44], [3.03, 11.68, 35.81]], "largest_force_eV_per_A": 0.068}, "notes_on_the_results": {"warnings": ["In the slab of SnF₄, the elements' potentials have shifted from the bulk's by amounts that differ by 0.28 eV, and their mean places its edges.", "In r²SCAN's narrower gaps the two crystals' bands overlap, so charge that passes between them may make the offsets too small.", "The joined cell has rearranged, moving an atom of S in PbBi₂S₄ by 1.4 Å, and another search could end elsewhere.", "The comparison with measurements had no search of the whole zone, and took every spin–orbit shift from r²SCAN, so it doesn't test how the edges of PbBi₂S₄ are found here."]}, "run_times": ["structure search with the learned potential PET-MAD and D3 (131 atoms): 423 s on 16 vCPUs (AMD EPYC).", "r²SCAN+rVV10 potentials and edges of a bulk crystal in our DFT code, 2 runs (5 to 28 atoms): 5 to 18 s each on 16 vCPUs (AMD EPYC, Intel Xeon).", "HSE06 band edges of a bulk crystal in our DFT code (28 atoms): 17 s on 60 vCPUs (AMD EPYC).", "HSE06 band edges of a bulk crystal in our DFT code (5 atoms): 6 s on 16 vCPUs (AMD EPYC).", "r²SCAN+rVV10 relaxation of a slab in our DFT code, 3 runs (56 to 131 atoms): 65 to 288 s each on 16 vCPUs (Intel Xeon).", "r²SCAN+rVV10 single point of a slab in our DFT code, 3 runs (56 to 131 atoms): 37 to 145 s each on 16 vCPUs (Intel Xeon).", "HSE06 band edges of PbBi₂S₄, at listed points and over the zone, in our DFT code (28 atoms): 31 s on 16 vCPUs (AMD EPYC).", "HSE06 band edges of PbBi₂S₄ over the zone, without and with spin–orbit coupling, each started from r²SCAN, in our DFT code (28 atoms): 359 s on 16 vCPUs (Intel Xeon).", "HSE06 band edges of SnF₄, at listed points and over the zone, in our DFT code (5 atoms): 9 s on 16 vCPUs (AMD EPYC)."]}